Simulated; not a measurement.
{"series": "In clusters on Ru(0001), with a full layer of H in fcc hollows", "what_changes": "the number of atoms", "about": "These values are gathered from the members' own records, and the series may have further members that aren't given here. A pair of members is compared in the methods that have both. The methods disagree on it if two put it in opposite orders, each by more than any stated margin, and it's otherwise too close to tell if one is within that margin. Signs are counted likewise. A percentage is null where the mean size is within the margin. Agreement between methods doesn't show that they're right.", "quantities": [{"quantity": "binding of the last atom, against a lone adatom, in eV", "methods_and_checks": ["Slab DFT in our DFT code, on the lowest flat and heaped clusters that a search with learned potentials and DFT found. Each semilocal method relaxed those, and any hybrid's or VASP's values are single points. A positive binding is a gain. One that breaks or much stretches a bond of the slab counts as reacted, and is used only where no other was found, or where most clusters react. A cluster is heaped if an atom sits on top of others, or stands over 1.2 Å above one and clearly further from the slab, so an upright one counts. Any other is called flat, and can be tilted, puckered or even three-dimensional. Either may be a saddle. This method missed our own marks against measurements. In r²SCAN+rVV10, dimers' binding on metals had a median error of 47% (0.09 eV; always guessing the measured median gives 34%), too strong in 6 of 14, with the right sign in 10 of 11 changes over 0.1 eV. Lone atoms' binding, nearly all on metals, had a median error of 26% (0.53 eV; always guessing the measured median gives 15%), too strong in 21 of 26, with the right sign in 48 of 62 changes over 0.1 eV. Whether the flat cluster of six is the lower gave the observed wetting in 50 of 59 pairs, and wrongly said 'wets' in 9 and 'does not wet' in 0, while guessing that metals alone are wetted gets 50. No nitride, silica or passivated face was among these. The search can miss a form's lowest cluster, and the slab, its mesh or a sheet's cell can be too small. A search of twice the effort from another seed, on 25 random pairs whose surface mostly stays intact, ended over 0.1 eV lower for 8 of 129 structures and as much higher for 1 (by at most 1.2 eV, or 11% of that one's binding against free atoms). It found 6 forms that the first hadn't, and missed 3. With a denser mesh (and a metal one layer thicker) or a wider sheet, the binding per atom of 12 clusters of four against free atoms moved by at most 0.09 eV (2%). Heaped less flat moved by at most 0.11 eV (10% of its mean size), but for one case whose new search missed the lowest heap, by 2.0 eV."], "members": [{"member": "2 atoms", "r²SCAN+rVV10": 0.04, "RPBE": -0.08, "PBEsol": 0.07}, {"member": "3 atoms", "r²SCAN+rVV10": 0.12, "RPBE": -0.04, "PBEsol": 0.17}, {"member": "4 atoms", "r²SCAN+rVV10": 0.08, "RPBE": -0.09, "PBEsol": 0.09}, {"member": "5 atoms", "note": "Its own record lists doubts.", "r²SCAN+rVV10": 0.11, "RPBE": -0.1, "PBEsol": 0.18}, {"member": "6 atoms", "note": "Its own record lists doubts.", "r²SCAN+rVV10": -0.05, "RPBE": -0.22, "PBEsol": -0.09}], "agreement": {"margin": 0.05, "all methods": {"on_each_member's_sign": {"agree": 0, "disagree": 3, "too_close_to_tell": 2}, "on_each_pair's_order": {"agree": 4, "disagree": 0, "too_close_to_tell": 6}}, "RPBE against r²SCAN+rVV10": {"on_each_member's_sign": {"agree": 0, "disagree": 2, "too_close_to_tell": 3}, "on_each_pair's_order": {"agree": 4, "disagree": 0, "too_close_to_tell": 6}, "mean_difference": -0.166, "mean_absolute_difference_as_percent_of_the_mean_size": 207.5, "mean_absolute_difference_in_changes_between_members_as_percent_of_their_mean_size": 46.3}, "PBEsol against r²SCAN+rVV10": {"on_each_member's_sign": {"agree": 3, "disagree": 0, "too_close_to_tell": 2}, "on_each_pair's_order": {"agree": 6, "disagree": 0, "too_close_to_tell": 4}, "mean_difference": 0.024, "mean_absolute_difference_as_percent_of_the_mean_size": 50.0, "mean_absolute_difference_in_changes_between_members_as_percent_of_their_mean_size": 63.4}}}, {"quantity": "heaped less flat, for the whole cluster (positive if flat is lower), in eV", "methods_and_checks": ["Slab DFT in our DFT code, on the lowest flat and heaped clusters that a search with learned potentials and DFT found. Each semilocal method relaxed those, and any hybrid's or VASP's values are single points. A positive binding is a gain. One that breaks or much stretches a bond of the slab counts as reacted, and is used only where no other was found, or where most clusters react. A cluster is heaped if an atom sits on top of others, or stands over 1.2 Å above one and clearly further from the slab, so an upright one counts. Any other is called flat, and can be tilted, puckered or even three-dimensional. Either may be a saddle. This method missed our own marks against measurements. In r²SCAN+rVV10, dimers' binding on metals had a median error of 47% (0.09 eV; always guessing the measured median gives 34%), too strong in 6 of 14, with the right sign in 10 of 11 changes over 0.1 eV. Lone atoms' binding, nearly all on metals, had a median error of 26% (0.53 eV; always guessing the measured median gives 15%), too strong in 21 of 26, with the right sign in 48 of 62 changes over 0.1 eV. Whether the flat cluster of six is the lower gave the observed wetting in 50 of 59 pairs, and wrongly said 'wets' in 9 and 'does not wet' in 0, while guessing that metals alone are wetted gets 50. No nitride, silica or passivated face was among these. The search can miss a form's lowest cluster, and the slab, its mesh or a sheet's cell can be too small. A search of twice the effort from another seed, on 25 random pairs whose surface mostly stays intact, ended over 0.1 eV lower for 8 of 129 structures and as much higher for 1 (by at most 1.2 eV, or 11% of that one's binding against free atoms). It found 6 forms that the first hadn't, and missed 3. With a denser mesh (and a metal one layer thicker) or a wider sheet, the binding per atom of 12 clusters of four against free atoms moved by at most 0.09 eV (2%). Heaped less flat moved by at most 0.11 eV (10% of its mean size), but for one case whose new search missed the lowest heap, by 2.0 eV."], "members": [{"member": "3 atoms", "r²SCAN+rVV10": 0.74, "RPBE": 0.54, "PBEsol": 0.72}, {"member": "4 atoms", "r²SCAN+rVV10": 0.32, "RPBE": 0.19, "PBEsol": 0.25}, {"member": "5 atoms", "note": "Its own record lists doubts.", "r²SCAN+rVV10": 0.47, "RPBE": 0.32, "PBEsol": 0.42}, {"member": "6 atoms", "note": "Its own record lists doubts.", "r²SCAN+rVV10": 0.33, "RPBE": 0.19, "PBEsol": 0.26}], "agreement": {"margin": 0.05, "all methods": {"on_each_member's_sign": {"agree": 4, "disagree": 0}, "on_each_pair's_order": {"agree": 5, "disagree": 0, "too_close_to_tell": 1}}, "RPBE against r²SCAN+rVV10": {"on_each_member's_sign": {"agree": 4, "disagree": 0}, "on_each_pair's_order": {"agree": 5, "disagree": 0, "too_close_to_tell": 1}, "mean_difference": -0.155, "mean_absolute_difference_as_percent_of_the_mean_size": 33.3, "mean_absolute_difference_in_changes_between_members_as_percent_of_their_mean_size": 15.7}, "PBEsol against r²SCAN+rVV10": {"on_each_member's_sign": {"agree": 4, "disagree": 0}, "on_each_pair's_order": {"agree": 5, "disagree": 0, "too_close_to_tell": 1}, "mean_difference": -0.0525, "mean_absolute_difference_as_percent_of_the_mean_size": 11.3, "mean_absolute_difference_in_changes_between_members_as_percent_of_their_mean_size": 12.1}}}]}